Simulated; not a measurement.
{"material": "P-4m2 Ga₂AsP(001) [zincblende (100)] on C2/m As₂Te₃(001)", "family": "junctions of semiconductors and insulators", "design": {"substrate": "As2Te3", "film": "Ga2AsP", "fit": 1}, "method": "One abrupt interface between two stoichiometric slabs in vacuum, at 0 K, with the film strained to the substrate. Indices are on the axes of each space group's standard setting. Each crystal was relaxed beforehand in r²SCAN+rVV10 in VASP. The learned potential PET-MAD ranked its faces and endings, and with D3 chose the arrangement, and but for magnetic metals and some other magnets set the film's thinning and inner displacements and each slab's far face, which DFT holds as they are. r²SCAN+rVV10 in our DFT code (PAW, 480 eV, dipole correction) relaxed up to 6 Å on each side of the interface, and the same atoms of each slab alone, for up to three pairs of endings. The values are those of the pair with the highest work of separation less the cost of its two cuts, which is the potential's less what the bare slabs gain in DFT. Band edges are those of the unstrained bulk crystals in HSE06, plus any spin–orbit shift from r²SCAN in VASP, lined up by the atoms' potentials in each slab's middle, and followed to the interface along any field there.", "check_against_measurements": {"summary": "The valence offsets were compared with published measurements on 103 pairs, whatever face was measured, and the conduction offsets on 40, many of them derived from measured gaps. They were 0.91 and 0.93 eV off (root mean square). Half of the valence offsets were within 0.38 eV, but 19 missed by over 1 eV, and the worst by 3.9 eV. Sorted afterwards, those with a face that is said to be made neutral by a partly filled plane, or with a warning of a field, did no better than predicting no change, and those with a gap of over 6 eV were about 1.2 eV off. The work and the dipole are unchecked. About a fifth of the library was added after this comparison: most of its magnets, ordered alloys and semimetals, every crystal of over 24 atoms, and those with Pr, Nd or a noble gas.", "properties": {"valence offset": {"bar": "missed, with a mean error in a change of 0.92 eV, against a bar of 0.35 and 1.76 for predicting no change", "least_change_taken_as_resolved": "0.95 eV"}, "conduction offset": {"bar": "missed, with a mean error in a change of 0.70 eV, against a bar of 0.35 and 1.42 for predicting no change", "least_change_taken_as_resolved": "0.95 eV"}}}, "warnings": ["Spin–orbit coupling may close or invert As₂Te₃'s gap, which these edges don't allow for, so they may be out by a few tenths of an eV.", "Under this face, Ga₂AsP's ordered cell has planes with unlike shares of As and P, where a random alloy's are alike. So its bare levels and the values belong to this ordering and ending, and needn't be the alloy's.", "Ga₂AsP is a small ordered cell, which stands for a crystal whose mixed atoms are usually disordered. Its gap and band edges may differ from a random one's by a few tenths of an eV.", "Nothing tests how far the two crystals would react in time, or whether this interface could be grown. Other faces, endings or oxygen contents can give very different values."], "caution": "Some of these results are doubtful; see the notes after them.", "substrate": {"formula": "As2Te3", "space_group": "C2/m", "lattice_lengths_A": [14.653, 4.022, 10.022], "face": "(001)", "cells_in_the_ending": 1, "outer_planes_before_relaxing": "As, Te at 1.0 Å, Te at 1.5 Å, As at 3.0 Å", "on_the_relaxed_bare_face": "each element's outermost atom lies at a depth of 0.0 Å for As and 0.8 Å for Te", "hse06_gap_eV": 0.67, "r2scan_rvv10_gap_without_spin_orbit_coupling_eV": 0.57, "spin_orbit_coupling_included": true, "bare_ionisation_energy_eV": 4.89, "bare_electron_affinity_eV": 4.22}, "film": {"formula": "Ga2AsP", "space_group": "P-4m2", "lattice_lengths_A": [3.912, 3.912, 5.561], "face": "(001)", "cells_in_the_ending": 2, "outer_planes_before_relaxing": "Ga, As₂ at 1.4 Å, Ga₂ at 2.9 Å", "on_the_relaxed_bare_face": "each element's outermost atom lies at a depth of 0.0 Å for Ga, 0.2 Å for As and 3.1 Å for P", "note": "The lattice lengths are the unstrained crystal's, and the bare levels the strained film's.", "hse06_gap_eV": 1.76, "r2scan_rvv10_gap_without_spin_orbit_coupling_eV": 1.45, "spin_orbit_coupling_included": true, "bare_ionisation_energy_eV": 4.84, "bare_electron_affinity_eV": 3.08}, "fit": "6 cells of Ga₂AsP(001) on 3 of As₂Te₃(001), with [100] along [1-10], in 88.4 Å² and 186 atoms; the film is strained by +0.9% and −4.6% in the plane and +1.8% along its normal", "values": {"valence_offset_eV": 0.22, "conduction_offset_eV": 1.31, "work_of_separation_J_per_m2": 0.68, "shortest_distance_across_A": 2.42, "interface_dipole_eV": 0.17, "alignment": "staggered (type II), with the lower conduction edge in As₂Te₃ and the higher valence edge in Ga₂AsP"}, "standard_errors": {}, "definitions": {"valence_offset_eV": "The film's valence edge less the substrate's.", "conduction_offset_eV": "The film's conduction edge less the substrate's.", "work_of_separation_J_per_m2": "The energy to part the interface into two relaxed slabs, with the film still strained.", "shortest_distance_across_A": "The shortest distance between an atom of the substrate and one of the film.", "interface_dipole_eV": "How far joining raises the film's levels against the substrate's, from where a common vacuum level puts them."}, "search": ["the learned potential PET-MAD, with D3's dispersion, relaxed 32 placings of 2 pairs of endings, and has a work of separation of 0.70 J/m² for this one", "As₂Te₃ ends, before relaxing and in one cell of its face, in As, Te at 1.0 Å, Te at 1.5 Å, As at 3.0 Å", "Ga₂AsP(001) is made neutral by a partly filled outer plane, and ends, before relaxing and in 2 cells of its face, in Ga, As₂ at 1.4 Å, Ga₂ at 2.9 Å", "Ga₂AsP's indices are on its ordered cell's axes, and its (001) is the (100) face of its parent zincblende"], "other_endings": ["in the same DFT with Ga₂AsP ending in Ga, P₂ at 1.3 Å, Ga₂ at 2.7 Å, which ranks 0.03 J/m² behind: valence offset −0.07 eV, conduction offset +1.03 eV, dipole +0.02 eV and work of separation 0.66 J/m², with a bare ionisation energy of 4.98 eV for Ga₂AsP and P–As nearest across (its joined cell's furthest atom, of As, moved 1.65 Å; less sure, for a rearranged joined cell and the start of a reaction or of mixing)"], "bonding": "shortest distance across 2.42 Å (As–As, the film's atom first); contacts within 1.17 times their covalent radii and 0.7 Å of both atoms' shortest: As–As 2.3 per nm² at 2.42–2.46 Å, Ga–Te 4.5 per nm² at 2.61–2.77 Å, Ga–As 1.1 per nm² at 2.71 Å", "structure": {"cell_A": [[2.011, 7.327, 0.0], [-12.065, 0.0, 0.0], [0.0, 0.0, 64.0]], "symbols": "As Te Te As Te Te As Te Te As As Te Te As Te Te As Te Te As As Te Te As Te Te As Te Te As As Te Te As Te Te As Te Te As As Te Te As Te Te As Te Te As As Te Te As Te Te As Te Te As As Te Te As Te Te As Te Te As As Te Te As Te Te As Te Te As As Te Te As Te Te As Te Te As Ga P P Ga Ga As As Ga Ga P P Ga Ga As As Ga Ga P P Ga Ga As As Ga Ga P P Ga Ga As As Ga Ga P P Ga Ga As As Ga Ga P P Ga Ga As As Ga Ga P P Ga Ga As As Ga Ga P P Ga Ga As As Ga Ga P P Ga Ga As As Ga Ga P P Ga Ga As As Ga Ga P P Ga Ga As As Ga Ga P P Ga Ga As As Ga", "substrate_atoms": 90, "positions_from_the_learned_potential_A": [[-6.02, 6.98, 6.52], [-8.04, 2.1, 7.37], [-8.03, 5.91, 7.96], [-6.04, 1.3, 9.34], [-6.03, 3.81, 10.43], [-8.04, 0.3, 11.09], [-8.04, 2.82, 12.19], [-8.04, 5.44, 13.65], [-6.03, 1.92, 14.12], [-6.03, 4.35, 15.14], [-8.04, 0.54, 16.4], [-8.04, 2.98, 17.42], [-8.04, 6.78, 17.9], [-6.03, 2.07, 19.36], [-6.03, 4.61, 20.44], [-8.04, 1.1, 21.09], [-8.04, 3.63, 22.18], [-8.04, 6.25, 23.64], [-6.03, 2.73, 24.11], [-6.03, 5.16, 25.13], [-8.04, 1.35, 26.39], [-8.04, 3.79, 27.41], [-6.03, 0.26, 27.89], [-6.03, 2.88, 29.35], [-6.12, 5.42, 30.4], [-8.01, 1.84, 31.05], [-7.99, 4.41, 32.06], [-8.1, 7.05, 33.44], [-6.04, 3.74, 34.27], [-6.12, 6.31, 35.02], [-2.0, 6.98, 6.52], [-4.02, 2.1, 7.37], [-4.01, 5.91, 7.96], [-2.01, 1.3, 9.34], [-2.01, 3.81, 10.43], [-4.02, 0.3, 11.09], [-4.02, 2.82, 12.19], [-4.02, 5.44, 13.65], [-2.01, 1.92, 14.12], [-2.01, 4.35, 15.14], [-4.02, 0.54, 16.4], [-4.02, 2.98, 17.42], [-4.02, 6.78, 17.9], [-2.01, 2.07, 19.36], [-2.01, 4.61, 20.44], [-4.02, 1.1, 21.09], [-4.02, 3.63, 22.18], [-4.02, 6.25, 23.64], [-2.01, 2.73, 24.11], [-2.01, 5.16, 25.13], [-4.02, 1.35, 26.39], [-4.02, 3.79, 27.41], [-2.01, 0.26, 27.89], [-2.01, 2.88, 29.35], [-1.97, 5.42, 30.55], [-4.0, 1.96, 31.14], [-3.88, 4.31, 32.45], [-6.06, 0.1, 33.76], [-2.13, 3.5, 34.36], [-4.72, 0.3, 36.16], [-10.04, 6.98, 6.52], [0.0, 2.1, 7.37], [0.01, 5.91, 7.96], [-10.06, 1.3, 9.34], [-10.05, 3.81, 10.43], [-0.0, 0.3, 11.09], [-0.0, 2.82, 12.19], [-0.0, 5.44, 13.65], [-10.05, 1.92, 14.12], [-10.05, 4.35, 15.14], [-0.0, 0.54, 16.4], [-0.0, 2.98, 17.42], [0.0, 6.78, 17.9], [-10.05, 2.07, 19.36], [-10.05, 4.61, 20.44], [-0.0, 1.1, 21.09], [-0.0, 3.63, 22.18], [-0.0, 6.25, 23.64], [-10.05, 2.73, 24.11], [-10.05, 5.16, 25.13], [-0.0, 1.35, 26.39], [-0.0, 3.79, 27.41], [-10.05, 0.26, 27.89], [-10.05, 2.88, 29.35], [-10.11, 5.36, 30.55], [-0.02, 1.88, 31.01], [-0.07, 4.48, 32.23], [0.26, 6.97, 33.73], [-10.07, 3.26, 34.18], [-9.82, 5.79, 35.03], [-5.34, 0.73, 57.48], [-5.94, 4.95, 57.36], [-7.42, 1.39, 57.36], [-5.67, 6.83, 55.88], [-1.99, 5.61, 55.91], [-4.84, 2.56, 54.43], [-3.82, 6.22, 54.43], [-5.34, 0.73, 52.96], [-4.33, 4.39, 52.96], [-6.18, 5.0, 51.61], [-7.18, 1.34, 51.61], [-5.67, 6.83, 50.22], [-1.99, 5.61, 50.22], [-4.84, 2.56, 48.78], [-3.83, 6.22, 48.78], [-5.34, 0.73, 47.3], [-4.33, 4.39, 47.3], [-6.18, 5.0, 45.95], [-7.18, 1.34, 45.95], [-5.67, 6.83, 44.56], [-1.99, 5.61, 44.56], [-4.84, 2.56, 43.12], [-3.83, 6.22, 43.12], [-5.33, 0.72, 41.63], [-4.33, 4.4, 41.65], [-6.15, 5.02, 40.27], [-7.2, 1.32, 40.3], [-5.84, 6.91, 38.84], [-1.87, 5.47, 38.96], [-4.84, 2.32, 37.6], [-3.87, 6.02, 37.55], [-4.02, 4.02, 36.07], [-0.65, 3.17, 57.48], [-3.26, 0.06, 57.36], [-2.72, 3.84, 57.36], [-2.99, 1.95, 55.88], [-11.37, 0.73, 55.91], [-0.15, 5.0, 54.43], [-1.14, 1.33, 54.43], [-0.65, 3.17, 52.96], [0.36, 6.83, 52.96], [-3.5, 0.12, 51.61], [-2.49, 3.78, 51.61], [-2.99, 1.95, 50.22], [-11.37, 0.73, 50.22], [-0.14, 5.0, 48.78], [-1.15, 1.34, 48.78], [-0.65, 3.17, 47.3], [0.36, 6.83, 47.3], [-3.5, 0.12, 45.95], [-2.49, 3.78, 45.95], [-2.99, 1.95, 44.56], [-11.37, 0.73, 44.56], [-0.14, 5.0, 43.12], [-1.15, 1.34, 43.12], [-0.61, 3.16, 41.64], [0.38, 6.83, 41.65], [-3.48, 0.04, 40.31], [-2.5, 3.71, 40.35], [-2.85, 1.84, 38.97], [-11.47, 0.8, 38.86], [-0.24, 4.69, 37.34], [-1.11, 1.63, 37.31], [-0.13, 6.94, 36.43], [-8.02, 5.61, 57.48], [-10.64, 2.5, 57.36], [-10.1, 6.28, 57.36], [-10.36, 4.39, 55.88], [-6.68, 3.17, 55.91], [-9.54, 0.12, 54.43], [-8.51, 3.78, 54.43], [-8.02, 5.61, 52.96], [-9.02, 1.95, 52.96], [-10.87, 2.56, 51.61], [-9.86, 6.22, 51.61], [-10.37, 4.39, 50.22], [-6.68, 3.17, 50.22], [-9.53, 0.12, 48.78], [-8.52, 3.78, 48.78], [-8.02, 5.61, 47.3], [-9.02, 1.95, 47.3], [-10.87, 2.56, 45.95], [-9.86, 6.22, 45.95], [-10.37, 4.39, 44.56], [-6.68, 3.17, 44.56], [-9.53, 0.12, 43.12], [-8.52, 3.78, 43.12], [-8.02, 5.62, 41.62], [-9.05, 1.95, 41.63], [-10.85, 2.61, 40.26], [-9.86, 6.28, 40.29], [-10.38, 4.49, 38.87], [-6.8, 3.17, 38.94], [-9.69, 0.09, 37.3], [-8.33, 4.29, 37.47], [-9.23, 2.32, 36.56]], "relaxed_positions_A": [[-6.02, 6.98, 6.52], [-8.04, 2.1, 7.37], [-8.03, 5.91, 7.96], [-6.04, 1.3, 9.34], [-6.03, 3.81, 10.43], [-8.04, 0.3, 11.09], [-8.04, 2.82, 12.19], [-8.04, 5.44, 13.65], [-6.03, 1.92, 14.12], [-6.03, 4.35, 15.14], [-8.04, 0.54, 16.4], [-8.04, 2.98, 17.42], [-8.04, 6.78, 17.9], [-6.03, 2.07, 19.36], [-6.03, 4.61, 20.44], [-8.04, 1.1, 21.09], [-8.04, 3.63, 22.18], [-8.04, 6.25, 23.64], [-6.03, 2.73, 24.11], [-6.03, 5.16, 25.13], [-8.04, 1.35, 26.39], [-8.04, 3.79, 27.41], [-6.03, 0.26, 27.89], [-6.03, 2.88, 29.35], [-6.07, 5.41, 30.4], [-8.01, 1.88, 31.03], [-7.99, 4.47, 32.0], [-8.08, 7.09, 33.42], [-6.05, 3.82, 34.3], [-6.08, 6.4, 35.01], [-2.0, 6.98, 6.52], [-4.02, 2.1, 7.37], [-4.01, 5.91, 7.96], [-2.01, 1.3, 9.34], [-2.01, 3.81, 10.43], [-4.02, 0.3, 11.09], [-4.02, 2.82, 12.19], [-4.02, 5.44, 13.65], [-2.01, 1.92, 14.12], [-2.01, 4.35, 15.14], [-4.02, 0.54, 16.4], [-4.02, 2.98, 17.42], [-4.02, 6.78, 17.9], [-2.01, 2.07, 19.36], [-2.01, 4.61, 20.44], [-4.02, 1.1, 21.09], [-4.02, 3.63, 22.18], [-4.02, 6.25, 23.64], [-2.01, 2.73, 24.11], [-2.01, 5.16, 25.13], [-4.02, 1.35, 26.39], [-4.02, 3.79, 27.41], [-2.01, 0.26, 27.89], [-2.01, 2.88, 29.35], [-1.97, 5.39, 30.57], [-4.0, 1.95, 31.14], [-3.87, 4.3, 32.41], [-5.98, 0.25, 33.85], [-2.12, 3.41, 34.29], [-4.69, 0.29, 36.21], [-10.04, 6.98, 6.52], [0.0, 2.1, 7.37], [0.01, 5.91, 7.96], [-10.06, 1.3, 9.34], [-10.05, 3.81, 10.43], [-0.0, 0.3, 11.09], [0.0, 2.82, 12.19], [0.0, 5.44, 13.65], [-10.05, 1.92, 14.12], [-10.05, 4.35, 15.14], [0.0, 0.54, 16.4], [0.0, 2.98, 17.42], [0.0, 6.78, 17.9], [-10.05, 2.07, 19.36], [-10.05, 4.61, 20.44], [0.0, 1.1, 21.09], [0.0, 3.63, 22.18], [0.0, 6.25, 23.64], [-10.05, 2.73, 24.11], [-10.05, 5.16, 25.13], [0.0, 1.35, 26.39], [0.0, 3.79, 27.41], [-10.05, 0.26, 27.89], [-10.05, 2.88, 29.35], [-10.1, 5.39, 30.5], [-0.01, 1.88, 31.0], [-0.03, 4.48, 32.25], [0.26, 6.96, 33.74], [-10.04, 3.27, 34.15], [-9.8, 5.81, 35.03], [-5.34, 0.71, 57.48], [-5.95, 4.93, 57.36], [-7.42, 1.37, 57.36], [-5.68, 6.81, 55.88], [-1.99, 5.59, 55.91], [-4.85, 2.54, 54.42], [-3.83, 6.2, 54.42], [-5.34, 0.71, 52.96], [-4.34, 4.37, 52.96], [-6.18, 4.98, 51.61], [-7.19, 1.32, 51.61], [-5.68, 6.81, 50.22], [-1.99, 5.59, 50.22], [-4.84, 2.54, 48.78], [-3.83, 6.2, 48.78], [-5.34, 0.71, 47.3], [-4.34, 4.37, 47.3], [-6.18, 4.98, 45.94], [-7.19, 1.32, 45.94], [-5.68, 6.81, 44.56], [-1.99, 5.59, 44.56], [-4.84, 2.54, 43.11], [-3.83, 6.2, 43.11], [-5.33, 0.7, 41.62], [-4.34, 4.38, 41.64], [-6.16, 5.0, 40.27], [-7.2, 1.31, 40.29], [-5.85, 6.89, 38.86], [-1.88, 5.45, 38.94], [-4.84, 2.33, 37.58], [-3.89, 6.0, 37.53], [-3.98, 4.0, 36.04], [-0.65, 3.15, 57.48], [-3.27, 0.04, 57.36], [-2.73, 3.82, 57.36], [-2.99, 1.93, 55.88], [-11.37, 0.71, 55.91], [-0.16, 4.98, 54.42], [-1.14, 1.31, 54.42], [-0.65, 3.15, 52.96], [0.36, 6.81, 52.96], [-3.5, 0.1, 51.61], [-2.49, 3.76, 51.61], [-3.0, 1.93, 50.22], [-11.38, 0.71, 50.22], [-0.15, 4.98, 48.78], [-1.15, 1.32, 48.78], [-0.65, 3.15, 47.3], [0.36, 6.81, 47.3], [-3.5, 0.1, 45.94], [-2.49, 3.76, 45.94], [-3.0, 1.93, 44.56], [-11.38, 0.71, 44.56], [-0.15, 4.98, 43.11], [-1.15, 1.32, 43.11], [-0.62, 3.14, 41.64], [0.36, 6.81, 41.65], [-3.49, 0.03, 40.29], [-2.51, 3.7, 40.34], [-2.84, 1.83, 38.94], [-11.48, 0.78, 38.87], [-0.26, 4.63, 37.31], [-1.08, 1.63, 37.29], [-0.08, 6.9, 36.48], [-8.02, 5.59, 57.48], [-10.64, 2.49, 57.36], [-10.1, 6.26, 57.36], [-10.37, 4.37, 55.88], [-6.68, 3.15, 55.91], [-9.54, 0.1, 54.42], [-8.52, 3.76, 54.42], [-8.02, 5.59, 52.96], [-9.03, 1.93, 52.96], [-10.87, 2.54, 51.61], [-9.87, 6.2, 51.61], [-10.37, 4.37, 50.22], [-6.68, 3.15, 50.22], [-9.53, 0.1, 48.78], [-8.53, 3.76, 48.78], [-8.02, 5.59, 47.3], [-9.03, 1.93, 47.3], [-10.87, 2.54, 45.94], [-9.87, 6.2, 45.94], [-10.37, 4.37, 44.56], [-6.68, 3.15, 44.56], [-9.53, 0.1, 43.11], [-8.53, 3.76, 43.11], [-8.04, 5.6, 41.62], [-9.06, 1.94, 41.63], [-10.85, 2.59, 40.25], [-9.88, 6.26, 40.28], [-10.41, 4.47, 38.86], [-6.82, 3.18, 38.93], [-9.68, 0.03, 37.3], [-8.36, 4.29, 37.45], [-9.27, 2.3, 36.59]], "largest_force_eV_per_A": 0.049}, "notes_on_the_results": {"known_limit": "Our DFT code often warns that a k-mesh, which is shifted off Γ, lacks the crystal's symmetry. For 107 bulk crystals with that warning, the HSE06 gaps were within 0.1 eV of VASP's. Its effect on the slabs is untested. ", "warnings": ["Ga₂AsP's bare levels, and so the dipole, are those of its partly filled plane, and may be far from a real surface's. So may the line-up, where the crystals hardly bond.", "The joined cell has rearranged, moving an atom of As in As₂Te₃ by 2.1 Å, and another search could end elsewhere.", "The crystals have begun to react or mix, and the values include that. These atoms have lost at least half of their shortest bonds to their own crystal, and are bonded to the other: 1 As of As₂Te₃ (from Te to As)."]}, "run_times": ["structure search with the learned potential PET-MAD and D3 (186 atoms): 297 s on 16 vCPUs (Intel Xeon).", "r²SCAN+rVV10 potentials and edges of a bulk crystal in our DFT code, 2 runs (4 to 10 atoms): 6 to 7 s each on 16 vCPUs (AMD EPYC, Intel Xeon).", "HSE06 band edges of a bulk crystal in our DFT code, 2 runs (4 to 10 atoms): 6 to 19 s each on 16 vCPUs (AMD EPYC).", "r²SCAN+rVV10 relaxation of a slab in our DFT code, 5 runs (90 to 186 atoms): 133 to 1,256 s each on 16 vCPUs (AMD EPYC, Intel Xeon).", "r²SCAN+rVV10 single point of a slab in our DFT code, 5 runs (90 to 186 atoms): 93 to 1,162 s each on 16 vCPUs (AMD EPYC, Intel Xeon)."]}